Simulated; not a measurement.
{"formula": "FeSbO2At", "space_group": "P2_1/m", "property": "altermagnetism and spin splitting", "method": {"name": "r²SCAN+rVV10", "program": "dft", "known_error": "Its classing of a given order agreed with a second analysis for all 137 antiferromagnets in our tests, so it is as sure as the calculated order and structure."}, "notes": ["The values leave out spin–orbit coupling.", "The remaining notes are on the crystal's structure and ground state.", "Nearly all the compounds of At from which the hull is built are copies of like elements' compounds, so a missing competing phase is likelier than usual.", "Spin–orbit coupling, left out unless a result names it, is strong in At. In our r²SCAN tests it raised four astatides' formation energies by 0.2 eV per At atom, lowered KAtF₄'s by as much, and narrowed the astatides' gaps by up to 0.9 eV.", "Without a U, the gap in r²SCAN+rVV10 of a compound with moments on an open d shell can be several times too narrow.", "r²SCAN+rVV10 can choose the wrong magnetic order, or give one to a crystal that really has none."], "caution": "The crystal's structure or ground state is in some doubt; see the notes after the results.", "structure": {"cell": {"a": 6.84, "b": 4.148, "c": 7.73, "beta": 99.5}, "sites": [["Fe", "2e", 0.1326, 0.25, 0.0717], ["Sb", "2e", 0.6374, 0.25, 0.1533], ["O", "2e", 0.3947, 0.25, 0.9499], ["O", "2e", 0.8395, 0.25, -0.007], ["At", "2e", 0.2308, 0.25, 0.4176]], "relaxed_in": "r²SCAN+rVV10", "starting_structure": "a guess, made by putting other elements into another crystal's structure, with its cell estimated from like compounds, by learned potentials and a fit to DFT's volumes"}, "values": {"is_altermagnet": false, "largest_spin_moment_within_a_sphere_μB": 3.25}, "ground_state": {"method": "r²SCAN+rVV10", "program": "dft", "energy_above_hull_meV_per_atom": 201, "magnetic_order": "antiferromagnetic"}, "notes_on_the_results": {"notes": ["In the calculated order, spins are parallel out to 6.84 Å, and opposed in all of the Fe–Fe pairs at 7.44 Å and in all at 7.73 Å. The real crystal's pattern can be another.", "It isn't an altermagnet, since a translation takes one spin's atoms to the other's, which makes the two spins' bands the same at every k-point. None of the orders that were searched is one.", "The remaining notes are on the crystal's structure and ground state.", "The ground state's band edges weren't searched for again with spin–orbit coupling, so its gap with that may be too wide."]}}